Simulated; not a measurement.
{"series": "Local modes of Li_Zn–H_i(0) across hosts", "what_changes": "the host", "about": "These values are gathered from the members' own records, and the series may have further members that aren't given here. A pair of members is compared in the methods that have both. The methods disagree on it if two put it in opposite orders, each by more than any stated margin, and it's otherwise too close to tell if one is within that margin. Signs are counted likewise. A percentage is null where the mean size is within the margin. Agreement between methods doesn't show that they're right.", "quantities": [{"quantity": "the harmonic wavenumber of the highest local vibrational mode of the defect's light atoms and their neighbours, in cm⁻¹", "methods_and_checks": ["Plane-wave PAW DFT in VASP, by finite displacements, in cells of 64 to 224 sites. Each method relaxes the defect itself, on one fixed lattice. A mode counts as local only outside the host's phonon bands, so a defect with none may still vibrate faster than one whose mode lies in a gap between them. Another method's value is for the mode that is highest in r²SCAN, though it may not be that method's own highest. It's r²SCAN's value times their ratio, which may be from a smaller cell or fewer k-points. A small v is a vacancy. For modes of H, r²SCAN passed a check against 43 measured lines, mostly stretches, in Si, Ge, III–V and II–VI compounds and oxides. Taking the anharmonic fundamental where one is given, it was 3.3% off on average and 12% at worst, and its changes between defects in one host were 15% off, with the right sign in all 61 that were over 3%. Ten of those stretches have only a harmonic value, which was 5% too high on average. With the same anharmonic shifts, HSE06 was about 4% off (mostly too high), PBEsol 6% (mostly too low) and RPBE 3%."], "members": [{"member": "crystalline InGaZnO₄, with Ga and Zn ordered in rows", "note": "In r²SCAN it lies 336% above the host's phonon bands. The light atom with the largest share is H (94%), which is nearest to O at 1.00 Å and Li at 1.82 Å.", "r²SCAN": 3039.0, "HSE06": 3149.0, "PBEsol": 2715.0, "RPBE": 2837.0}, {"member": "wurtzite ZnO", "note": "In r²SCAN it lies 540% above the host's phonon bands. The light atom with the largest share is H (94%), which is nearest to O at 0.97 Å.", "r²SCAN": 3738.0, "HSE06": 3828.0, "PBEsol": 3588.0, "RPBE": 3667.0}, {"member": "zinc-blende ZnSe", "note": "In r²SCAN it lies 862% above the host's phonon bands. The light atom with the largest share is H (99%), which is nearest to Se at 1.47 Å.", "r²SCAN": 2390.0, "HSE06": 2427.0, "PBEsol": 2222.0, "RPBE": 2259.0}], "agreement": {"margin": 10.0, "all methods": {"on_each_member's_sign": {"agree": 3, "disagree": 0}, "on_each_pair's_order": {"agree": 3, "disagree": 0}}, "HSE06 against r²SCAN": {"on_each_member's_sign": {"agree": 3, "disagree": 0}, "on_each_pair's_order": {"agree": 3, "disagree": 0}, "mean_difference": 79.0, "mean_absolute_difference_as_percent_of_the_mean_size": 2.6, "mean_absolute_difference_in_changes_between_members_as_percent_of_their_mean_size": 5.4}, "PBEsol against r²SCAN": {"on_each_member's_sign": {"agree": 3, "disagree": 0}, "on_each_pair's_order": {"agree": 3, "disagree": 0}, "mean_difference": -214.0, "mean_absolute_difference_as_percent_of_the_mean_size": 7.0, "mean_absolute_difference_in_changes_between_members_as_percent_of_their_mean_size": 12.9}, "RPBE against r²SCAN": {"on_each_member's_sign": {"agree": 3, "disagree": 0}, "on_each_pair's_order": {"agree": 3, "disagree": 0}, "mean_difference": -135.0, "mean_absolute_difference_as_percent_of_the_mean_size": 4.4, "mean_absolute_difference_in_changes_between_members_as_percent_of_their_mean_size": 9.7}}}]}